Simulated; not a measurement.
{"material": "amorphous Si₈₇Ti₈Ta₅ oxynitride with 6% N", "family": "silicate, aluminate and oxynitride glasses", "design": {"Al": 0, "Mg": 0, "Sr": 0, "La": 0, "Y": 0, "Sc": 0, "Ta": 5, "Ti": 8, "nitrogen": 6}, "nominal_atomic_percent": {"Si": 29.33, "Ti": 2.7, "Ta": 1.69, "O": 62.31, "N": 3.98}, "method": "One small cell of this glass, which a learned potential quenched from the melt. r²SCAN in the DFT code relaxed the atoms without spin, in a cell whose volume the potential had set, and HSE06 was run on the result. A gap lies between a cell's highest filled and lowest empty levels at Γ, so tail and defect states count. The formation energy is from the elements' crystals and O₂ and N₂ molecules, with no correction. The quench is many orders of magnitude faster than any real melt's, and the glass has no hydrogen or pores, so a deposited film may be denser or lighter. This composition may crystallise, unmix or lose nitrogen when it is really melted.", "check_against_measurements": "None of these values has been checked against measurements.", "atoms_in_the_cell": {"N": 3, "O": 50, "Si": 23, "Ta": 1, "Ti": 3}, "shows_crystalline_order": false, "formation_energy_ev_per_atom": -2.829, "r2scan_gap_ev": 2.334, "hse06_gap_ev": 3.445, "relaxation": {"converged": true, "steps": 6, "energy_change_ev": -0.106, "largest_force_left_ev_per_angstrom": 0.032}, "structure_from_the_learned_potential": {"cubic_cell_side_angstrom": 10.62, "positions_angstrom": {"N": [[9.32, 3.779, 6.59], [0.865, 4.387, 5.421], [7.275, 0.513, 6.479]], "O": [[9.891, 0.893, 5.983], [8.165, 10.118, 4.229], [9.823, 8.717, 1.02], [3.12, 5.65, 6.448], [0.673, 8.755, 7.509], [6.638, 4.86, 0.254], [4.126, 1.52, 3.283], [4.132, 10.432, 1.057], [1.658, 4.178, 9.71], [2.797, 5.807, 3.861], [2.053, 2.25, 1.74], [1.213, 9.531, 10.098], [0.673, 6.589, 0.083], [10.025, 2.434, 2.123], [8.312, 10.442, 8.864], [8.015, 0.756, 2.011], [3.357, 3.512, 4.858], [7.573, 3.457, 2.293], [4.924, 1.218, 7.745], [4.971, 8.437, 10.186], [3.459, 2.219, 10.171], [0.237, 0.575, 8.343], [9.035, 2.394, 8.958], [0.921, 1.803, 4.084], [7.093, 7.088, 9.484], [9.878, 0.584, 0.077], [4.923, 6.829, 8.007], [2.5, 2.375, 7.814], [8.705, 8.752, 6.89], [8.817, 6.252, 0.57], [6.345, 9.187, 1.773], [2.708, 10.352, 8.026], [8.579, 2.092, 4.286], [0.746, 0.033, 2.028], [5.313, 2.803, 1.262], [10.187, 6.457, 6.995], [3.278, 0.999, 5.727], [10.395, 8.096, 4.984], [8.322, 4.874, 8.888], [2.951, 5.57, 0.884], [10.564, 6.771, 2.588], [5.57, 2.259, 5.393], [6.89, 3.006, 7.596], [4.02, 4.369, 8.603], [6.29, 9.041, 7.947], [2.552, 6.496, 8.957], [8.349, 7.839, 3.18], [9.231, 5.79, 4.69], [5.364, 5.119, 2.512], [4.091, 7.88, 2.017]], "Si": [[10.147, 8.046, 6.613], [8.445, 0.698, 5.245], [2.482, 4.839, 5.165], [2.898, 3.277, 9.11], [1.224, 9.919, 8.49], [7.733, 5.748, 10.093], [8.489, 2.175, 2.603], [9.498, 0.886, 9.166], [8.394, 3.531, 7.98], [4.062, 2.082, 4.781], [6.163, 1.776, 6.835], [10.113, 7.048, 1.056], [1.931, 5.716, 10.239], [7.639, 9.808, 7.532], [10.067, 5.179, 5.977], [4.877, 8.97, 1.092], [5.791, 7.851, 8.918], [6.238, 4.082, 1.603], [9.624, 7.141, 3.88], [3.348, 1.054, 7.349], [0.777, 1.626, 2.497], [0.173, 10.014, 0.642], [3.658, 5.836, 7.955]], "Ta": [[3.833, 1.65, 1.365]], "Ti": [[10.454, 2.576, 5.397], [7.946, 9.535, 2.504], [3.814, 6.106, 2.383]]}}, "structure_relaxed_by_dft": {"cubic_cell_side_angstrom": 10.62, "positions_angstrom": {"N": [[9.341, 3.778, 6.591], [0.869, 4.404, 5.419], [7.268, 0.502, 6.463]], "O": [[9.876, 0.942, 6.028], [8.256, 10.087, 4.255], [9.84, 8.711, 1.012], [3.096, 5.676, 6.451], [0.67, 8.752, 7.521], [6.64, 4.845, 0.262], [4.084, 1.55, 3.273], [4.138, 10.416, 1.062], [1.657, 4.177, 9.717], [2.782, 5.841, 3.859], [2.055, 2.232, 1.705], [1.214, 9.548, 10.105], [0.669, 6.594, 0.074], [10.018, 2.465, 2.087], [8.315, 10.428, 8.842], [8.015, 0.752, 2.061], [3.362, 3.543, 4.875], [7.572, 3.467, 2.313], [4.915, 1.219, 7.733], [4.985, 8.425, 10.195], [3.468, 2.229, 10.174], [0.246, 0.576, 8.364], [9.023, 2.382, 8.929], [0.876, 1.854, 4.062], [7.098, 7.073, 9.488], [9.85, 0.578, 0.069], [4.93, 6.819, 8.015], [2.473, 2.362, 7.827], [8.705, 8.755, 6.879], [8.819, 6.24, 0.577], [6.368, 9.187, 1.76], [2.712, 10.341, 8.021], [8.608, 2.082, 4.288], [0.709, 0.048, 2.027], [5.342, 2.764, 1.257], [10.178, 6.466, 7.015], [3.247, 1.024, 5.735], [10.4, 8.089, 4.989], [8.317, 4.855, 8.882], [2.95, 5.578, 0.888], [10.589, 6.751, 2.595], [5.546, 2.243, 5.382], [6.884, 3.001, 7.556], [3.993, 4.368, 8.579], [6.287, 9.031, 7.952], [2.557, 6.501, 8.969], [8.397, 7.843, 3.142], [9.246, 5.787, 4.691], [5.325, 5.088, 2.5], [4.128, 7.877, 2.032]], "Si": [[10.149, 8.047, 6.613], [8.464, 0.698, 5.249], [2.484, 4.869, 5.157], [2.89, 3.281, 9.107], [1.224, 9.917, 8.493], [7.737, 5.73, 10.101], [8.505, 2.186, 2.607], [9.485, 0.88, 9.15], [8.379, 3.522, 7.96], [4.035, 2.095, 4.781], [6.149, 1.764, 6.813], [10.117, 7.044, 1.072], [1.932, 5.712, 10.241], [7.633, 9.797, 7.518], [10.077, 5.189, 5.993], [4.896, 8.96, 1.103], [5.797, 7.835, 8.922], [6.232, 4.066, 1.613], [9.645, 7.13, 3.884], [3.337, 1.053, 7.352], [0.763, 1.651, 2.471], [0.16, 10.022, 0.639], [3.65, 5.842, 7.953]], "Ta": [[3.842, 1.635, 1.355]], "Ti": [[10.487, 2.591, 5.435], [7.95, 9.537, 2.534], [3.801, 6.11, 2.389]]}}, "run_times": ["a learned potential's quench at 7 K/ps in LAMMPS, 4 melts to a run, 4 runs (398 to 401 atoms): 3,337 to 4,478 s each on 4 vCPUs (AMD EPYC).", "a learned potential's quench of 6 small cells in LAMMPS (80 atoms): 223 s on 4 vCPUs (AMD EPYC).", "r²SCAN relaxation, 6 runs (80 atoms): 35 to 70 s each on 16 vCPUs (AMD EPYC, Intel Xeon).", "r²SCAN single point, 6 runs (80 atoms): 7 to 12 s each on 16 vCPUs (AMD EPYC, Intel Xeon).", "HSE06 single point, 6 runs (80 atoms): 14 to 47 s each on 16 vCPUs (AMD EPYC, Intel Xeon)."]}